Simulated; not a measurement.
{"film": "amorphous In–Zn oxide (In:Zn = 1:2)", "defect": "one added F", "series": "Added F atoms in amorphous In–Zn oxide (In:Zn = 1:2), from site to site", "method": "Plane-wave PAW DFT in our DFT code, at the one k-point (¼, ¼, ¼) and at the film's own fixed lattice. r²SCAN found the structures, with the middle of a smooth cutoff at 330 eV in the searches and then at 540 eV. HSE06, DD-PBE0 and HISS are single points at those structures, at 510 eV. DD-PBE0 has 1/ε∞ = 0.249 of exact exchange, by the film's calculated ε∞, and HISS is a double range-separated hybrid. An even number of electrons was relaxed without spin, and then tested for a lower magnetic state in r²SCAN, but not in the hybrids. \"HSE06, relaxed\" is no single point, but has each structure converged again in HSE06. At each charge DFT relaxed starting structures about the site. Where a first round of those gave a form of the wanted sort, with an even number of electrons, a learned potential proposed more. The lowest form of that sort was taken, which needn't be the lowest in the cell. Where hops were searched, it then settled, step by step, into any lower minimum that it reaches with its charge kept, either over less than 0.2 eV or, if that minimum is no hop away, by a way no higher than its lowest hop. The film wasn't annealed about it. Only the ion F⁻ was searched, between the film's atoms or in the place of an O that it pushes out. The first starts lay within about 3.5 Å of the chosen O, and were followed wherever they relaxed to. A hop moves the defect by over 1.5 Å, or changes which anions are bonded to each other. It keeps its charge all the way, and in r²SCAN has a barrier back of at least 0.15 eV. Ways on which the charge leaves for a band weren't aimed at, and don't count. A move of under 2.5 Å counts only if the ion both loses a metal and gains one. Changing places with an O was hardly searched. A hop may only cross the void that it's in, and leaving that can take several times as much, so the lowest doesn't show how mobile it is. A hop's barrier is r²SCAN's highest saddle over the start, with no zero-point energy or correction for images. Where it has several, those within 0.1 eV of that one were tested too, and some lower ones, as where its prefactor is large. Its rate adds the waiting time over any of them that lengthens the wait by a quarter or more in some method. An untested one may still be the slowest. A rate is along that one way, and counts no time in any minimum but the start. A hop's end may fall further. A single hop may be undone, so these aren't the activation energies of diffusion. Climbing-image nudged elastic bands (NEBs) ran towards the likeliest neighbouring minima. A saddle was sought at each hump, and any that converged was relaxed down both sides, until saddles, or NEBs with no hump, joined the two ends, or a few rounds had run. The lowest hops found are given, with each sort of end in turn. Rates are from harmonic transition-state theory with quantum modes and no thermal expansion, times Skodje and Truhlar's tunnelling factor for a parabolic barrier. A prefactor is one saddle's rate divided by exp(−barrier/kT), so it includes the zero-point energy, which the barrier leaves out. Every method's rate has r²SCAN's prefactor, in which any other mode within 15 cm⁻¹ of zero counts as 15. The modes are the whole cell's, at the lower cutoff. Structures and charges are r²SCAN's. A way that was still unjoined after a few rounds of NEBs was dropped, unless those put it under every joined hop, in which case more were run. In, Ga and Zn count as bonded to O, F or N within 2.65, 2.35 and 2.5 Å, and to Cl within 0.35 more. Two anions are bonded within 2.1 Å, or 2.3 with Cl. A metal's count of O leaves out an added O₂. Its bond to O is broken or made if it passes that length by 0.15 Å on both sides.", "film's_making": "The film is modelled by 7 cubic, periodic and stoichiometric cells of 156 atoms, with no surface and no hydrogen of their own. A learned potential cooled each from a melt, at 10 K/ps from 1,900 to 700 K, at no pressure. 1 more of this film's cells was dropped for beginning to crystallise. r²SCAN relaxed the cells to zero pressure, though a cube keeps a shear stress of about 1 GPa, and aged them: it put a vacancy (neutral, and +2) or a proton at each O, or a hydride beside each metal atom, relaxed, undid that and relaxed again, and kept any form that was over 0.04 eV lower with no O–O or metal–metal bond. A wider search can still find lower ones. A sputtered or ALD film isn't made so, and its structure may differ.", "known_errors": "At 14 sites of seven such defects in two compositions, r²SCAN's search was repeated with about twice the starts and paths. Two, of F and Cl in an O's place, found lower starts and hadn't ended. Of the others' 14 lowest barriers, eight stayed within 0.05 eV, and six fell, by 3 to 23%, so a lower hop is often missed. Converged again in cells four times as large, in r²SCAN at the lower cutoff, 13 barriers moved by 0.06 eV (root mean square; 4% of their mean), and one of them by about 20%. Another, which moves 26 atoms, didn't converge there. At the same structures, 94 r²SCAN barriers, none of them O₂'s, differed in VASP by 0.05 eV (root mean square; 4% of their mean), and the oxide ion's by 9%. Against the RPA at the same structures, 131 barriers of F, Cl, N₂ and the oxide ion differed by 8% in r²SCAN, 4% in HSE06, 5% in DD-PBE0 and 14% in HISS (root mean squares, over their mean of 1.3 eV). These defects' prefactors weren't tested, and nor was the harmonic approximation.", "lab_check": "We know of no measured barrier or rate that is surely this defect's, so these values are unchecked.", "cell": {"atoms": "In24 Zn48 O84", "side_Å": 12.48, "film's_density_g/cm³": 6.17}, "site": "cell 5, site 74, an O that was chosen at random, apart from its cell's others", "charges": [{"charge": "−1", "start": {"it_is": "a fluoride ion", "its_anions": [{"atom": "F", "its_metals_(and_how_many_O_each_has)": "Zn at 2.03 Å (3 O), In at 2.33 Å (4 O), In at 2.36 Å (5 O)", "Bader_charge_e": -0.82}]}, "search": "21 relaxations at neighbouring places, 25 NEBs and 21 saddles, some of which may be the same", "hops": [{"hop": "F moves to another place", "its_move_Å": 2.23, "its_metals": {"kept": "none", "lost": "In2Zn", "gained": "InZn"}, "saddles_on_the_way": 1, "film's_change": {"furthest_move": "F by 2.23 Å", "move_over_0.5_Å": "1 F, 3 O and 1 Zn", "bonds_broken": "2 Zn–O", "bonds_made": "3 In–O and 1 Zn–O"}, "saddle": {"its_unstable_mode_moves_most": "O", "its_anions": [{"atom": "F", "its_metals_(and_how_many_O_each_has)": "Zn at 1.99 Å (3 O), In at 2.25 Å (5 O), Zn at 2.47 Å (4 O)", "Bader_charge_e": -0.81}], "moving_O's_metals": "Zn at 1.89 Å (4 O), In at 2.05 Å (5 O), Zn at 2.07 Å (5 O)", "atoms_within_3.5_Å_of_the_moving_O_xyz": "O 0.00 0.00 0.00; Zn 1.21 -1.43 -0.24; In -1.83 -0.92 0.03; Zn 1.53 1.39 0.07; O -2.06 0.70 -1.48; Zn -0.45 1.04 2.45; In -0.21 0.84 -2.58; O 0.37 2.49 -1.25; O 2.79 -0.23 -0.36; O 1.46 1.40 2.09; O -2.08 1.59 1.45; F 1.41 -0.73 -2.60; O 1.69 -2.04 1.62; O -1.19 -2.87 0.71; In -1.84 2.57 -0.57; O 0.49 -2.88 -1.42; O -0.09 -0.74 3.31; Zn -0.21 -2.47 2.37", "imaginary_wavenumber_cm⁻¹": 96}, "end": {"it_is": "a fluoride ion", "its_anions": [{"atom": "F", "its_metals_(and_how_many_O_each_has)": "Zn at 1.94 Å (3 O), In at 2.34 Å (6 O)", "Bader_charge_e": -0.81}]}, "end_over_the_start_eV": {"r²SCAN": 0.13, "HSE06": 0.15, "DD-PBE0": 0.14, "HISS": 0.15, "HSE06, relaxed": 0.15}, "barrier_eV": {"r²SCAN": 0.45, "HSE06": 0.43, "DD-PBE0": 0.43, "HISS": 0.42, "HSE06, relaxed": 0.44}, "barrier's_range_across_methods": {"eV": 0.03, "percent_of_their_mean": 7}, "zero-point_change_eV": 0.0, "rates": {"100 °C": {"prefactor_THz": 3.3, "log10_of_the_rate_per_second": {"r²SCAN": 6.5, "HSE06": 6.7, "DD-PBE0": 6.7, "HISS": 6.9, "HSE06, relaxed": 6.6}, "range_in_decades": 0.4}, "250 °C": {"prefactor_THz": 3.4, "log10_of_the_rate_per_second": {"r²SCAN": 8.2, "HSE06": 8.4, "DD-PBE0": 8.4, "HISS": 8.5, "HSE06, relaxed": 8.3}, "range_in_decades": 0.3}, "400 °C": {"prefactor_THz": 3.4, "log10_of_the_rate_per_second": {"r²SCAN": 9.2, "HSE06": 9.3, "DD-PBE0": 9.3, "HISS": 9.4, "HSE06, relaxed": 9.3}, "range_in_decades": 0.2}}}, {"hop": "F moves to another place", "its_move_Å": 2.91, "its_metals": {"kept": "InZn", "lost": "In", "gained": "Zn2"}, "saddles_on_the_way": 2, "film's_change": {"furthest_move": "F by 2.91 Å", "move_over_0.5_Å": "1 F, 3 O and 2 Zn", "bonds_broken": "2 In–O and 3 Zn–O", "bonds_made": "2 In–O and 4 Zn–O"}, "saddle": {"its_unstable_mode_moves_most": "F", "its_anions": [{"atom": "F", "its_metals_(and_how_many_O_each_has)": "Zn at 1.91 Å (3 O), Zn at 2.15 Å (4 O), In at 2.18 Å (4 O)", "Bader_charge_e": -0.8}], "atoms_within_3.5_Å_of_the_moving_F_xyz": "F 0.00 0.00 0.00; Zn 1.27 1.16 0.83; Zn -0.86 -1.93 -0.43; In -1.69 1.32 -0.41; O -1.81 -0.48 -1.48; O 1.50 -0.35 2.09; O -0.25 2.43 0.90; O 1.12 -2.32 -0.52; Zn -0.57 -0.65 2.50; O -1.21 -2.29 1.51; Zn 2.15 -1.90 1.06; Zn 1.41 -1.64 -2.27; O 2.89 1.59 -0.01; Zn -1.09 0.06 -3.21", "imaginary_wavenumber_cm⁻¹": 124}, "end": {"it_is": "a fluoride ion", "its_anions": [{"atom": "F", "its_metals_(and_how_many_O_each_has)": "Zn at 1.95 Å (4 O), Zn at 2.04 Å (4 O), In at 2.17 Å (4 O), Zn at 2.31 Å (4 O)", "Bader_charge_e": -0.8}]}, "end_over_the_start_eV": {"r²SCAN": 0.85, "HSE06": 0.85, "DD-PBE0": 0.86, "HISS": 0.9, "HSE06, relaxed": 0.86}, "barrier_eV": {"r²SCAN": 1.62, "HSE06": 1.7, "DD-PBE0": 1.7, "HISS": 1.77, "HSE06, relaxed": 1.71}, "barrier's_range_across_methods": {"eV": 0.15, "percent_of_their_mean": 9}, "zero-point_change_eV": 0.02, "rates": {"100 °C": {"prefactor_THz": 0.53, "log10_of_the_rate_per_second": {"r²SCAN": -10.2, "HSE06": -11.2, "DD-PBE0": -11.2, "HISS": -12.2, "HSE06, relaxed": -11.3}, "range_in_decades": 2.0}, "250 °C": {"prefactor_THz": 0.58, "log10_of_the_rate_per_second": {"r²SCAN": -3.9, "HSE06": -4.6, "DD-PBE0": -4.6, "HISS": -5.3, "HSE06, relaxed": -4.7}, "range_in_decades": 1.4}, "400 °C": {"prefactor_THz": 0.6, "log10_of_the_rate_per_second": {"r²SCAN": -0.4, "HSE06": -0.9, "DD-PBE0": -0.9, "HISS": -1.5, "HSE06, relaxed": -1.0}, "range_in_decades": 1.1}}}], "barriers_of_the_other_hops_that_were_found,_in_r²SCAN_at_the_lower_cutoff_eV": [1.64, 1.82, 1.97, 2.17, 2.43, 2.6]}], "note_on_the_runs": "A run of rough relaxations has up to four, with the time of all and the steps of the longest.", "run_times": ["rough r²SCAN relaxations of a search, in our DFT code, 6 runs (157 atoms): 133 to 655 s each on 4 vCPUs (AMD EPYC, AMD EPYC 9755).", "rough r²SCAN bands, with their saddles and descents, in our DFT code, 25 runs (157 atoms): 265 to 3,228 s each on 4 vCPUs (AMD EPYC, AMD EPYC 9755, Intel Xeon).", "r²SCAN saddle search and single point, in our DFT code, 2 runs (157 atoms): 231 to 239 s each on 8 vCPUs (AMD EPYC).", "single points in HSE06, DD-PBE0, HISS, with the search for lower states, in our DFT code, 4 runs (157 atoms): 35 to 41 s each on one H100.", "HSE06 saddle search and single point, in our DFT code, 2 runs (157 atoms): 24 to 28 s each on one H100.", "r²SCAN relaxation and single point, in our DFT code, 2 runs (157 atoms): 204 to 266 s each on 8 vCPUs (AMD EPYC, Intel Xeon).", "HSE06 relaxation and single point, in our DFT code, 2 runs (157 atoms): 21 to 24 s each on one H100.", "the whole cell's rough r²SCAN force constants, by finite differences, in our DFT code, 3 runs (157 atoms): 161 to 188 s each on one H100."]}